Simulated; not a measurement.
{"material": "P-6m2 WC(11-20) on P-31m CaSb₂O₆(10-11)", "family": "metals on semiconductors and insulators", "design": {"substrate": "CaSb2O6", "film": "WC", "fit": 1}, "method": "One abrupt interface between two stoichiometric slabs in vacuum, at 0 K, with the film strained to the substrate. Indices are on the axes of each space group's standard setting. Each crystal was relaxed beforehand in r²SCAN+rVV10 in VASP. The learned potential PET-MAD ranked its faces and endings, and with D3 chose the arrangement, and but for magnetic metals and some other magnets set the film's thinning and inner displacements and each slab's far face, which DFT holds as they are. r²SCAN+rVV10 in our DFT code (PAW, 480 eV, dipole correction) relaxed up to 6 Å on each side of the interface, and the same atoms of each slab alone, for up to three pairs of endings. The values are those of the pair with the highest work of separation less the cost of its two cuts, which is the potential's less what the bare slabs gain in DFT. Band edges are those of the unstrained bulk crystals in HSE06, plus any spin–orbit shift from r²SCAN in VASP, lined up by the atoms' potentials in each slab's middle, and followed to the interface along any field there.", "check_against_measurements": {"summary": "The barriers were compared with published measurements on 249 pairs, whatever face was measured and with a pair's two barriers related by its measured gap, and were 0.45 eV off for electrons and 0.53 for holes (root mean square), with the largest misses on wide gaps. Their differences between two substrates under one metal beat predicting none, though for electrons only narrowly without the gaps of over 5 eV, but those between two metals on one substrate didn't: they were 0.44 eV off against 0.38, though 70% of those measured at 0.2 eV or more had the right sign. The works were compared with those of 62 pairs, mostly from liquid drops on ceramics or glass and then raised by 28% (the median by which the solid metals' calculated surface energies exceed their liquids' measured surface tensions), and were 0.76 J/m² too high on average, most of all on nitrides, SiC and diamond, and their differences were worse than predicting none (1.04 against 0.54 J/m²). The dipole is unchecked. Where two metals' barriers were calculated to differ by 0.65 eV or more, the measured difference was typically a third of that, so a ranking of metals is the calculation's, and may not hold in real contacts. The 25 electron barriers that were calculated at 0.6 eV or less, with 1.5 eV or more for holes, were 0.5 eV too low on average. About a fifth of the library was added after this comparison: most of its magnets, ordered alloys and semimetals, every crystal of over 24 atoms, and those with Pr, Nd or a noble gas. Eleven electron barriers with those metals, seven of them Cr's, were then 0.77 eV off, or 0.43 without Cr on BN, which was 2.2 eV too low. Three more were stopped unfinished.", "properties": {"electron barrier": {"bar": "missed, with an error in a change of substrate of 0.63 eV, against a bar of 0.40 and 1.31 for predicting no change", "least_change_taken_as_resolved": "0.65 eV"}, "hole barrier": {"bar": "missed, with an error in a change of substrate of 0.80 eV, against a bar of 0.40 and 1.71 for predicting no change", "least_change_taken_as_resolved": "0.8 eV"}}, "failed": {"a barrier's change between two metals on one substrate": "an error of 0.44 eV, against a bar of 0.40 and 0.38 for predicting no change", "work of separation": "an error in a change of 1.04 J/m², against a bar of 0.45 and 0.54 for predicting no change"}}, "known_limit": "Against measurements of liquid metals on crystals with a gap, this method's works of separation did worse than predicting no change. They are those of ideal, clean faces, and can be many times the measured ones, above all on diamond, SiC and nitrides.", "warnings": ["Nothing tests how far the two crystals would react in time, or whether this interface could be grown. Other faces, endings or oxygen contents can give very different values."], "caution": "Some of these results are doubtful; see the notes after them.", "substrate": {"formula": "CaSb2O6", "space_group": "P-31m", "lattice_lengths_A": [5.253, 5.253, 4.989], "face": "(10-11)", "cells_in_the_ending": 1, "outer_planes_before_relaxing": "O₂, SbO at 0.8 Å, CaO at 1.3 Å, Sb at 1.7 Å", "on_the_relaxed_bare_face": "each element's outermost atom lies at a depth of 0.0 Å for O, 0.7 Å for Sb and 1.1 Å for Ca", "hse06_gap_eV": 4.8, "r2scan_rvv10_gap_without_spin_orbit_coupling_eV": 3.64, "spin_orbit_coupling_included": true, "bare_ionisation_energy_eV": 8.9, "bare_electron_affinity_eV": 4.1}, "film": {"formula": "WC", "space_group": "P-6m2", "lattice_lengths_A": [2.905, 2.905, 2.833], "face": "(11-20)", "cells_in_the_ending": 1, "outer_planes_before_relaxing": "WC, WC at 1.5 Å, WC at 2.9 Å", "on_the_relaxed_bare_face": "each element's outermost atom lies at a depth of 0.0 Å for W and 0.1 Å for C", "note": "The lattice lengths are the unstrained crystal's, and the bare levels the strained film's.", "bare_work_function_eV": 4.93}, "fit": "5 cells of WC(11-20) on 2 of CaSb₂O₆(10-11), with [1-100] along [1-210], in 70.9 Å² and 188 atoms; the film is strained by +4.4% and −4.7% in the plane and −0.1% along its normal", "values": {"electron_barrier_eV": 0.54, "hole_barrier_eV": 4.27, "work_of_separation_J_per_m2": 2.53, "shortest_distance_across_A": 1.93, "interface_dipole_eV": 0.29}, "standard_errors": {}, "definitions": {"electron_barrier_eV": "The substrate's conduction edge less the Fermi level.", "hole_barrier_eV": "The Fermi level less the substrate's valence edge.", "work_of_separation_J_per_m2": "The energy to part the interface into two relaxed slabs, with the film still strained.", "shortest_distance_across_A": "The shortest distance between an atom of the substrate and one of the film.", "interface_dipole_eV": "How far joining raises the film's levels against the substrate's, from where a common vacuum level puts them."}, "search": ["the learned potential PET-MAD, with D3's dispersion, relaxed 32 placings, and has a work of separation of 2.79 J/m² for this one", "CaSb₂O₆ ends, before relaxing and in one cell of its face, in O₂, SbO at 0.8 Å, CaO at 1.3 Å, Sb at 1.7 Å", "WC ends, before relaxing and in one cell of its face, in WC, WC at 1.5 Å, WC at 2.9 Å"], "other_endings": [], "bonding": "shortest distance across 1.93 Å (W–O, the film's atom first); contacts within 1.17 times their covalent radii and 0.7 Å of both atoms' shortest: W–O 11.3 per nm² at 1.93–2.35 Å, C–Sb 1.4 per nm² at 2.50 Å, W–Sb 1.4 per nm² at 2.77 Å", "structure": {"cell_A": [[5.253, 0.0, 0.0], [0.0, 13.504, 0.0], [0.0, 0.0, 44.8]], "symbols": "O O Sb O Ca O Sb O O O O Sb O Ca O Sb O O O O Sb O Ca O Sb O O O O Sb O Ca O Sb O O O O Sb O Ca O Sb O O O O Sb O Ca O Sb O O O O Sb O Ca O Sb O O O O Sb O Ca O Sb O O O O Sb O Ca O Sb O O O O Sb O Ca O Sb O O O O Sb O Ca O Sb O O O O Sb O Ca O Sb O O W C W C W C W C W C W C W C W C W C W C W C W C W C W C W C W C W C W C W C W C W C W C W C W C W C W C W C W C W C W C W C W C W C W C W C W C W C W C W C W C", "substrate_atoms": 108, "positions_from_the_learned_potential_A": [[3.7, 1.98, 6.86], [1.98, 5.96, 7.0], [5.18, 0.88, 7.59], [0.95, 2.65, 7.62], [0.15, 4.92, 7.99], [1.72, 0.29, 8.23], [2.63, 2.08, 8.5], [3.33, 3.91, 8.93], [4.25, 1.15, 9.29], [0.97, 5.02, 10.18], [1.9, 2.29, 10.36], [2.63, 4.1, 10.79], [3.59, 5.83, 11.07], [0.01, 1.25, 11.39], [4.29, 3.4, 11.65], [0.0, 5.13, 11.92], [3.32, 0.21, 12.31], [1.66, 4.22, 12.54], [0.97, 1.33, 13.54], [4.56, 5.35, 13.78], [2.63, 0.42, 14.16], [3.59, 2.14, 14.43], [2.63, 4.31, 14.72], [1.66, 6.47, 15.01], [0.0, 1.44, 15.28], [0.69, 3.27, 15.67], [1.66, 0.53, 15.9], [3.59, 4.4, 16.9], [4.56, 1.66, 17.14], [5.25, 3.49, 17.52], [0.97, 5.21, 17.79], [2.63, 0.62, 18.08], [1.66, 2.79, 18.37], [2.63, 4.51, 18.64], [3.32, 6.34, 19.03], [4.29, 3.6, 19.26], [3.59, 0.71, 20.27], [1.93, 4.72, 20.5], [2.65, 6.55, 20.89], [0.92, 1.52, 21.15], [5.19, 3.69, 21.42], [4.3, 5.87, 21.81], [2.59, 0.81, 21.96], [3.16, 2.65, 22.44], [1.7, 6.65, 22.65], [0.64, 3.68, 23.72], [1.84, 0.88, 23.8], [2.33, 2.75, 24.25], [3.14, 4.52, 24.63], [0.05, 13.23, 24.54], [3.96, 2.11, 25.17], [4.88, 3.83, 25.47], [0.45, 6.79, 26.51], [1.2, 2.43, 25.9], [1.07, 8.73, 6.86], [4.61, 12.71, 7.0], [2.56, 7.63, 7.59], [3.57, 9.4, 7.62], [2.78, 11.68, 7.99], [4.35, 7.04, 8.23], [0.01, 8.83, 8.5], [0.7, 10.66, 8.93], [1.62, 7.9, 9.29], [3.59, 11.77, 10.18], [4.52, 9.05, 10.36], [0.0, 10.85, 10.79], [0.96, 12.58, 11.07], [2.63, 8.0, 11.39], [1.66, 10.16, 11.65], [2.63, 11.88, 11.92], [0.69, 6.96, 12.31], [4.29, 10.97, 12.54], [3.59, 8.09, 13.54], [1.93, 12.1, 13.78], [5.25, 7.17, 14.16], [0.97, 8.9, 14.43], [5.25, 11.06, 14.72], [4.29, 13.23, 15.01], [2.63, 8.2, 15.28], [3.32, 10.02, 15.67], [4.29, 7.28, 15.9], [0.97, 11.15, 16.9], [1.93, 8.41, 17.14], [2.63, 10.24, 17.52], [3.59, 11.96, 17.79], [5.25, 7.37, 18.08], [4.29, 9.54, 18.37], [0.0, 11.26, 18.64], [0.69, 13.09, 19.03], [1.66, 10.35, 19.26], [0.97, 7.46, 20.27], [4.56, 11.48, 20.5], [5.24, 13.3, 20.85], [3.62, 8.29, 21.25], [2.66, 10.45, 21.39], [1.64, 12.58, 21.71], [0.05, 7.59, 22.04], [0.85, 9.39, 22.41], [4.24, 13.39, 22.58], [4.16, 10.72, 24.02], [4.79, 7.84, 23.99], [0.46, 9.59, 24.34], [1.46, 11.31, 24.46], [2.76, 6.77, 24.82], [2.22, 8.93, 24.98], [2.97, 10.73, 25.67], [0.23, 12.44, 26.67], [0.14, 9.59, 26.47], [3.63, 0.09, 37.94], [5.13, 1.44, 37.88], [0.88, 0.09, 36.63], [2.62, 1.44, 36.61], [3.51, 0.09, 35.14], [0.01, 1.44, 35.14], [0.9, 0.09, 33.69], [2.64, 1.44, 33.7], [3.53, 0.09, 32.24], [0.02, 1.45, 32.24], [0.9, 0.1, 30.81], [2.65, 1.45, 30.8], [3.52, 0.09, 29.35], [0.05, 1.46, 29.32], [1.01, 0.07, 28.02], [2.57, 1.39, 28.09], [3.63, 2.79, 37.94], [5.13, 4.14, 37.88], [0.88, 2.79, 36.63], [2.62, 4.14, 36.61], [3.51, 2.79, 35.14], [0.01, 4.14, 35.14], [0.9, 2.79, 33.69], [2.64, 4.14, 33.7], [3.53, 2.8, 32.23], [0.02, 4.15, 32.23], [0.91, 2.8, 30.79], [2.66, 4.14, 30.77], [3.56, 2.8, 29.3], [0.06, 4.13, 29.27], [1.14, 2.77, 27.89], [2.59, 4.15, 27.99], [3.63, 5.49, 37.94], [5.13, 6.84, 37.88], [0.88, 5.49, 36.63], [2.62, 6.84, 36.61], [3.51, 5.49, 35.14], [0.01, 6.84, 35.14], [0.9, 5.49, 33.69], [2.64, 6.84, 33.7], [3.53, 5.5, 32.22], [0.02, 6.84, 32.22], [0.91, 5.5, 30.76], [2.64, 6.85, 30.77], [3.52, 5.5, 29.29], [0.01, 6.86, 29.28], [1.05, 5.52, 27.9], [2.57, 6.87, 28.0], [3.63, 8.19, 37.94], [5.13, 9.54, 37.88], [0.88, 8.2, 36.63], [2.62, 9.54, 36.61], [3.51, 8.19, 35.14], [0.01, 9.54, 35.14], [0.9, 8.19, 33.69], [2.64, 9.54, 33.7], [3.52, 8.19, 32.23], [0.01, 9.54, 32.24], [0.88, 8.2, 30.77], [2.61, 9.54, 30.78], [3.48, 8.2, 29.28], [5.24, 9.54, 29.28], [0.97, 8.2, 27.84], [2.51, 9.58, 27.96], [3.63, 10.89, 37.94], [5.13, 12.24, 37.88], [0.88, 10.9, 36.63], [2.62, 12.24, 36.61], [3.51, 10.9, 35.14], [0.01, 12.24, 35.14], [0.9, 10.9, 33.69], [2.64, 12.24, 33.7], [3.51, 10.89, 32.24], [0.01, 12.24, 32.25], [0.87, 10.89, 30.8], [2.62, 12.24, 30.81], [3.48, 10.89, 29.33], [5.24, 12.23, 29.37], [0.88, 10.92, 27.92], [2.53, 12.22, 28.07]], "relaxed_positions_A": [[3.7, 1.98, 6.86], [1.98, 5.96, 7.0], [5.18, 0.88, 7.59], [0.95, 2.65, 7.62], [0.15, 4.92, 7.99], [1.72, 0.29, 8.23], [2.63, 2.08, 8.5], [3.33, 3.91, 8.93], [4.25, 1.15, 9.29], [0.97, 5.02, 10.18], [1.9, 2.29, 10.36], [2.63, 4.1, 10.79], [3.59, 5.83, 11.07], [0.01, 1.25, 11.39], [4.29, 3.4, 11.65], [0.0, 5.13, 11.92], [3.32, 0.21, 12.31], [1.66, 4.22, 12.54], [0.97, 1.33, 13.54], [4.56, 5.35, 13.78], [2.63, 0.42, 14.16], [3.59, 2.14, 14.43], [2.63, 4.31, 14.72], [1.66, 6.47, 15.01], [0.0, 1.44, 15.28], [0.69, 3.27, 15.67], [1.66, 0.53, 15.9], [3.59, 4.4, 16.9], [4.56, 1.66, 17.14], [5.25, 3.49, 17.52], [0.97, 5.21, 17.79], [2.63, 0.62, 18.08], [1.66, 2.79, 18.37], [2.63, 4.51, 18.64], [3.32, 6.34, 19.03], [4.29, 3.6, 19.26], [3.59, 0.71, 20.27], [1.93, 4.72, 20.5], [2.64, 6.56, 20.89], [0.89, 1.53, 21.13], [5.17, 3.7, 21.52], [4.3, 5.86, 21.8], [2.56, 0.83, 21.94], [3.08, 2.66, 22.5], [1.7, 6.6, 22.64], [0.56, 3.61, 23.96], [1.76, 0.85, 23.74], [2.23, 2.66, 24.34], [3.13, 4.4, 24.78], [-0.07, 13.32, 24.54], [3.85, 1.92, 25.16], [4.72, 3.61, 25.73], [0.49, 7.02, 26.38], [1.1, 2.04, 26.03], [1.07, 8.73, 6.86], [4.61, 12.71, 7.0], [2.56, 7.63, 7.59], [3.57, 9.4, 7.62], [2.78, 11.68, 7.99], [4.35, 7.04, 8.23], [0.01, 8.83, 8.5], [0.7, 10.66, 8.93], [1.62, 7.9, 9.29], [3.59, 11.77, 10.18], [4.52, 9.05, 10.36], [0.0, 10.85, 10.79], [0.96, 12.58, 11.07], [2.63, 8.0, 11.39], [1.66, 10.16, 11.65], [2.63, 11.88, 11.92], [0.69, 6.96, 12.31], [4.29, 10.97, 12.54], [3.59, 8.09, 13.54], [1.93, 12.1, 13.78], [5.25, 7.17, 14.16], [0.97, 8.9, 14.43], [5.25, 11.06, 14.72], [4.29, 13.23, 15.01], [2.63, 8.2, 15.28], [3.32, 10.02, 15.67], [4.29, 7.28, 15.9], [0.97, 11.15, 16.9], [1.93, 8.41, 17.14], [2.63, 10.24, 17.52], [3.59, 11.96, 17.79], [5.25, 7.37, 18.08], [4.29, 9.54, 18.37], [0.0, 11.26, 18.64], [0.69, 13.09, 19.03], [1.66, 10.35, 19.26], [0.97, 7.46, 20.27], [4.56, 11.48, 20.5], [5.23, 13.29, 20.85], [3.63, 8.27, 21.21], [2.74, 10.47, 21.58], [1.64, 12.6, 21.66], [0.05, 7.58, 22.04], [0.89, 9.34, 22.38], [4.19, 13.38, 22.55], [4.04, 10.52, 23.76], [4.79, 7.81, 23.95], [0.43, 9.62, 24.3], [1.36, 11.35, 24.36], [2.8, 6.83, 24.84], [2.15, 8.98, 25.03], [2.99, 10.91, 25.52], [0.25, 12.76, 26.58], [0.04, 9.86, 26.34], [3.79, 0.5, 37.8], [5.28, 1.85, 37.75], [1.04, 0.5, 36.5], [2.77, 1.85, 36.47], [3.66, 0.5, 35.01], [0.17, 1.85, 35.0], [1.05, 0.5, 33.56], [2.79, 1.85, 33.56], [3.68, 0.5, 32.12], [0.16, 1.85, 32.12], [1.05, 0.5, 30.68], [2.8, 1.86, 30.69], [3.64, 0.49, 29.25], [0.19, 1.83, 29.21], [1.16, 0.48, 27.79], [2.74, 1.83, 28.01], [3.79, 3.2, 37.8], [5.28, 4.55, 37.75], [1.04, 3.2, 36.5], [2.77, 4.55, 36.47], [3.66, 3.2, 35.01], [0.17, 4.55, 35.0], [1.05, 3.2, 33.56], [2.79, 4.55, 33.56], [3.69, 3.2, 32.12], [0.16, 4.55, 32.12], [1.06, 3.2, 30.67], [2.81, 4.55, 30.66], [3.72, 3.19, 29.2], [0.18, 4.55, 29.19], [1.23, 3.22, 27.83], [2.7, 4.56, 27.9], [3.79, 5.9, 37.8], [5.28, 7.25, 37.75], [1.04, 5.9, 36.5], [2.77, 7.25, 36.47], [3.66, 5.9, 35.01], [0.17, 7.25, 35.0], [1.05, 5.9, 33.56], [2.79, 7.25, 33.56], [3.68, 5.9, 32.11], [0.15, 7.26, 32.11], [1.06, 5.9, 30.66], [2.78, 7.26, 30.65], [3.67, 5.91, 29.2], [0.15, 7.27, 29.19], [1.14, 5.91, 27.82], [2.67, 7.27, 27.9], [3.79, 8.6, 37.8], [5.28, 9.95, 37.75], [1.04, 8.6, 36.5], [2.77, 9.95, 36.47], [3.66, 8.6, 35.01], [0.17, 9.95, 35.0], [1.05, 8.6, 33.56], [2.79, 9.95, 33.56], [3.67, 8.6, 32.1], [0.15, 9.95, 32.11], [1.02, 8.6, 30.64], [2.75, 9.95, 30.65], [3.61, 8.6, 29.16], [5.35, 9.93, 29.16], [1.02, 8.58, 27.69], [2.56, 10.0, 27.8], [3.79, 11.3, 37.8], [5.28, 12.65, 37.75], [1.04, 11.3, 36.5], [2.77, 12.65, 36.47], [3.66, 11.3, 35.01], [0.17, 12.65, 35.0], [1.05, 11.3, 33.56], [2.79, 12.65, 33.56], [3.66, 11.3, 32.11], [0.15, 12.65, 32.12], [1.01, 11.3, 30.65], [2.76, 12.64, 30.68], [3.59, 11.3, 29.19], [5.39, 12.66, 29.24], [0.93, 11.31, 27.8], [2.61, 12.63, 27.95]], "largest_force_eV_per_A": 0.046}, "notes_on_the_results": {"warnings": ["The joined cell has rearranged, moving an atom of O in CaSb₂O₆ by 2.4 Å, and another search could end elsewhere.", "The crystals have begun to react or mix, and the values include that. These atoms have lost at least half of their shortest bonds to their own crystal, and are bonded to the other: 3 O of CaSb₂O₆ (from Sb to W)."]}, "run_times": ["structure search with the learned potential PET-MAD and D3 (188 atoms): 373 s on 16 vCPUs (Intel Xeon).", "r²SCAN+rVV10 potentials and edges of a bulk crystal in our DFT code (9 atoms): 4 s on 16 vCPUs (AMD EPYC).", "HSE06 band edges of a bulk crystal in our DFT code (9 atoms): 10 s on 16 vCPUs (AMD EPYC).", "r²SCAN+rVV10 relaxation of a slab in our DFT code, 4 runs (80 to 188 atoms): 71 to 2,900 s each on 16 vCPUs (AMD EPYC, Intel Xeon).", "r²SCAN+rVV10 single point of a slab in our DFT code (188 atoms): 401 s on 60 vCPUs (Intel Xeon).", "r²SCAN+rVV10 single point of a slab in our DFT code, 2 runs (80 to 108 atoms): 50 to 133 s each on 16 vCPUs (AMD EPYC, Intel Xeon)."]}